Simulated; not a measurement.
{"property": "local vibrational modes of a defect", "host": "wurtzite AlN", "formula": "AlN", "defect": "O on a site of N paired with a vacancy of N", "symbol": "O_N–v_N", "charge": "-1", "space_group_of_the_host": "P6_3mc", "series": ["Local modes of O on a site of N paired with another defect, in wurtzite AlN", "Local modes of O_N–v_N in wurtzite AlN, by charge", "Local modes of O_N–v_N(-1) across hosts"], "method": "Every value is calculated by DFT, and not measured, in the plane-wave PAW program VASP 6.6.1, and is in the meta-GGA r²SCAN unless it's under another method's name. The cell has 72 sites, on the lattice of r²SCAN in our DFT code, with one mean-value k-point, a cutoff of 500 eV and the PAW files Al, N_GW_new and O_GW_new. Its charge has a uniform background, and its forces no correction for that. Each run began with a rough one in PBEsol, from neutral atoms, whose mismatch in charge can set off a BRMIX warning there. The form and spin that it starts from were the lowest at this charge in HSE06, in a search of many sites, shapes and spins in our DFT code, on an earlier build, in which this charge is stable for some Fermi levels. That leaves out states whose carrier spreads into the host's bands. Such a search misses a lower form in about 4% of cases. r²SCAN relaxed that start, and moved the light atom (O#1) by ±0.02 Å along three axes. The other force constants began as the perfect supercell's in r²SCAN, with guessed springs for new bonds. Those that a local mode needs were then calculated, by further moves along it, until at least 95% of it lay along calculated moves. That analysis is by our own code. To compare methods, the screened hybrid HSE06 and the GGAs PBEsol and RPBE were each set to relax the defect in that cell, and to move one light atom there along its stiffest axis. All keep that one lattice. Each method's own would change its values. There is no dispersion term, spin–orbit coupling, temperature or zero-point expansion of the lattice.", "lab_check": "For modes of heavier atoms, r²SCAN passed a check against 45 measured lines in semiconductors, with none in an oxide. It found no mode for one. Its harmonic values of the rest were 2.0% off on average and 9% at worst, and its changes between defects in one host were 8% off, with the right sign in 269 of the 270 that were over 3%. HSE06 was about 2% off, and PBEsol and RPBE 3 to 4% too low. Over both H and heavier atoms, 45 isotope shifts were 4.6% off. Most of the measured lines were read in abstracts, reviews and tables, and no mode in a gap of the host's bands was among them.", "known_error": "In 95 defects in oxides, nitrides and other crystals with wide gaps, a cell of about twice this size changed local modes by 0.5% on average and 2.6% at most, but for one that relaxed otherwise. A 2×2×2 k-mesh changed those of about 120 defects by 0.2% on average and 3% at most. Harder PAW files at 950 eV changed 115 defects' modes by 0.5% on average and 7% at most. Moving every atom changed three defects' by at most 0.2%. A mode near a band's edge can count as local in one cell and not in another, and one can be missed if it's weakly localised, above all in a gap, or if it lies mostly on a displaced neighbour. Under 1,000 cm⁻¹ HSE06's values, which come from its forces, are now and then rough. ", "definitions": "A local mode here lies outside the perfect crystal's phonon bands (over 1% above their top, or in a gap and 2.5% clear of them), and has at least 30% of its kinetic energy on the light atoms and their neighbours. The defect's other atoms may have modes of their own, which are given apart, and only where they were calculated and lie over 2% above the bands. The point group is that of the atoms within about 3 Å of the defect, to 0.05 Å. Modes that it makes degenerate are given as one, at their mean, since the cell's shape and its k-points can split them, and can lower the point group too. Wavenumbers are harmonic unless they're called anharmonic, and are for each element's commonest isotope. Whether a mode shows in infrared absorption or Raman scattering isn't calculated. A light atom's force constants and own wavenumbers are with every other atom held, along its three principal axes, and aren't lines of a spectrum. Its quartiles are those of the wavenumbers among which its kinetic energy along that axis is shared once all atoms move. Inside the host's bands these are rough, since they rest mostly on the perfect crystal's force constants, and are no sharp lines. A small v is a vacancy.", "structure_in_r²SCAN": {"shape": "One O lies 0.30 Å from a 4-fold site of N, with 3 Al at 1.82 to 1.91 Å. A 4-fold site of N is empty, 3.36 Å from the O.", "point_group": "Cs", "atoms_Å": {"O#1": "0.000 0.000 0.000", "Al#2": "-0.085 -1.786 0.340", "Al#3": "1.503 0.974 0.335", "Al#4": "-1.649 0.954 0.107"}, "largest_force_left_eV/Å": 0.007}, "electrons_in_r²SCAN": {"net_spin_μB": 1, "least_gap_within_one_spin_at_the_k_point_eV": 1.38, "energies_of_other_net_spins_above_it_unrelaxed_eV": {"3 μB": 0.87}}, "top_of_the_host's_phonon_bands_in_r²SCAN": "898 cm⁻¹, from the force constants of a perfect cell of 160 sites. Those lack the long-range field of the longest longitudinal optical waves, which may lie higher, or in a gap. Without that field a gap among the optical bands can also close, and a mode in it then isn't listed.", "local_modes": "In r²SCAN none was found about O#1, whose motion is shared among the host's own modes, or only weakly localised.", "light_atoms_in_r²SCAN": [{"atom": "O#1", "neighbours_Å": {"Al#2": 1.82, "Al#3": 1.822, "Al#4": 1.908}, "principal_axes": [{"axis": "-0.49 -0.87 0.00", "force_constant_eV/Å²": 21.6, "own_wavenumber_cm⁻¹": 606, "quartiles_cm⁻¹": [440, 660, 690]}, {"axis": "-0.87 0.49 -0.09", "force_constant_eV/Å²": 15.2, "own_wavenumber_cm⁻¹": 509, "quartiles_cm⁻¹": [390, 540, 560]}, {"axis": "-0.08 0.04 1.00", "force_constant_eV/Å²": 5.84, "own_wavenumber_cm⁻¹": 315, "quartiles_cm⁻¹": [200, 260, 330]}]}], "own_wavenumber_of_O#1_along_its_stiffest_axis": {"by_method_cm⁻¹": {"r²SCAN": 606, "HSE06": 604, "PBEsol": 587, "RPBE": 588}, "methods'_range_as_%_of_their_mean": 3.2}, "bonds_by_method_Å": {"mean from O#1 to Al#2 and Al#3": {"r²SCAN": 1.821, "HSE06": 1.82, "PBEsol": 1.828, "RPBE": 1.832}}, "host_crystal": {"primitive_cell_Å": ["3.1071 0.0000 0.0000", "-1.5536 2.6908 0.0000", "0.0000 0.0000 4.9789"], "supercell_matrices": {"72 sites": [[-3, -1, -1], [3, 1, -1], [0, -3, 1]]}}, "run_times": ["r²SCAN relaxation, force constants and local modes, in VASP, in the small cell (71 atoms): 1,578 s on 16 vCPUs (AMD EPYC).", "HSE06 relaxation and displacements, in VASP, in the small cell (71 atoms): 529 s on 32 vCPUs (Intel Xeon).", "PBEsol relaxation and displacements, in VASP, in the small cell (71 atoms): 196 s on 16 vCPUs (Intel Xeon).", "RPBE relaxation and displacements, in VASP, in the small cell (71 atoms): 288 s on 16 vCPUs (AMD EPYC).", "r²SCAN single point at another spin, in VASP, in the small cell (71 atoms): 71 s on 16 vCPUs (Intel Xeon)."]}